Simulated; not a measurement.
{"property": "how strain changes a point defect's energies", "host": "α-quartz", "formula": "SiO2", "defect": "N on a site of O", "symbol": "N_O", "method": "Plane-wave PAW DFT, in a supercell of 144 sites with one k-point away from Γ, Gaussian smearing of 0.01 eV and no symmetry, at 0 K and without vibrations, dispersion or spin–orbit coupling. Each charge starts from its own lowest site, structure and spin, which a search of many sites, rebonded shapes and random moves had found in r²SCAN and HSE06, without strain and with an older build. HSE06 relaxed the atoms to 0.005 eV/Å without strain, and to 0.01 at each strain of the series. DD-r²SCAN and r²SCAN each moved the atoms again, without strain. Each method has its own lattice and elastic constants, and its cutoff's middle is 510 eV in HSE06, 570 eV in DD-r²SCAN and 570 eV in r²SCAN. DD-r²SCAN is a dielectric-dependent global hybrid on r²SCAN, whose 41.7% of exact exchange is the inverse of r²SCAN's optical permittivity. G₀W₀ gives only the slope of the host's gap, on r²SCAN's orbitals and lattice and among 4×4×2 k-points, and warned that its gap or screening isn't converged. Each relaxed cell was searched for lower electronic states, with an open shell's net spin held. A strained one starts from the unstrained structure and magnetic order, so another form may come lower under strain. Dipoles come from the stress less the perfect supercell's, averaged over the defect's own symmetry. Charged formation energies have Kumagai and Oba's correction, with r²SCAN's static permittivity and its slope in the strain. Their dipoles take the band edge's own slope, in place of the program's estimated offset.", "known_error": "Against measurements, and as a share of their mean size, HSE06 missed the volumes of 12 dopants in Si, Ge, GaAs and diamond by 20% on average, the pressure shifts of 16 levels in Si, Ge, GaAs and InP by 19%, and the traceless dipoles of 6 defects in Si and diamond by 26%, with every clear sign right. Most of those levels' shifts are largely the band's own. No other host was checked, and so no oxide or nitride.", "definitions": "Strain and stress are positive in tension. The conventional cell's a lies along x and its b in the plane of x and y, and tensors are listed as xx, yy, zz, yz, xz and xy. The elastic dipole is minus the formation energy's slope in the strain, with the atoms' chemical potentials fixed. The relaxation volume is that energy's slope in the pressure, where 1 Å³ is 6.24 meV/GPa. It's the crystal's change of volume at a fixed number of sites. An atom's listed neighbours are only its nearest, and may leave out bonds that are over about a tenth longer. A charged defect's values depend on where its electrons go, and have the Fermi level tied to the valence band's top unless they name the conduction band. Where a strain splits either edge, dipoles and slopes take its mean, while the series takes the highest valence state and the lowest conduction one. Under biaxial strain the crystal is a film on the named plane with a free face, and under uniaxial stress a bar along the named direction with free sides, both by linear elasticity. Slopes are for the printed orientation under each equivalent plane or direction. The series takes at each sign the one that lowers the energy most, as if the defect could turn. Each charge is oriented and turned by itself, so the difference of two charges' printed slopes needn't be a level's. The values hold only for the printed form and its copies under the host's symmetry. Any form on an unlike site or along an unlike bond wasn't strained, though it can lie close in energy and have slopes of the other sign.", "notes": ["In this host relaxation volumes, and the slopes that follow from them, can depend on the supercell's size. In r²SCAN a larger supercell changed 5 of 14 tested states' relaxation volumes in this host by 12 to 26%.", "A charged state's volume from the pressure series' energies is rough in this host. A level that involves a strongly relaxed state can depend on the cell. ", "All the methods share a supercell and k-point that needn't have the host's symmetry. Where an unpaired electron has nearly equal orbitals to choose from, that can pick one or turn the dipole.", "In HSE06 the relaxation volume of the charge -1 is 5.2 Å³ by the energies at the two pressures, against 3.9 by the stress, so it's unsure or changes quickly with the volume."], "host_crystal": {"space_group": "P3_221", "a_b_c_Å": {"HSE06": [4.982, 4.982, 5.467], "DD-r²SCAN": [4.904, 4.904, 5.392], "r²SCAN": [4.919, 4.919, 5.416]}, "volume_per_atom_Å3": {"HSE06": 13.06, "DD-r²SCAN": 12.48, "r²SCAN": 12.61}, "bulk_modulus_GPa": {"HSE06": 32, "DD-r²SCAN": 36, "r²SCAN": 38}, "elastic_constants_in_HSE06_GPa": {"C11": 87, "C12": -3, "C13": 7, "C14": 20, "C24": -20, "C33": 94, "C44": 55, "C56": 20, "C66": 45}, "band_gap_eV": {"HSE06": 7.7, "DD-r²SCAN": 10.63, "r²SCAN": 6.61}, "gap_under_pressure_meV_per_GPa": {"HSE06": 105.0, "DD-r²SCAN": 129.0, "r²SCAN": 93.1, "G₀W₀": 77.2}, "dipole_to_add_per_unit_charge_for_the_conduction_band_in_HSE06_eV": [3.5, 3.5, 3.0, 0.0, 0.0, 0.0]}, "states": [{"charge": 1, "net_spin_μB": 2, "structure_in_HSE06": {"point_group_within_0.04_Å": "1", "in_words": "One N has 2 Si at 1.81 Å, and lies 0.15 Å from a site of O, which in the perfect crystal has 2 neighbours at a mean 1.61 Å. The largest moments, in μB, are 1.58 on N.", "nearest_atoms_Å": ["N 0.00 0.00 0.00", "Si 0.59 -1.44 0.92", "Si -1.05 0.91 -1.16"]}, "Bader_charges_and_volumes_in_HSE06": "N -0.93 e and 18.2 Å³; the perfect host's O -1.68 e and 18.2 Å³; the perfect host's Si +3.35 e and 2.7 Å³", "elastic_dipole_eV": {"HSE06": [-0.4, 1.2, 1.4, -0.1, 0.6, -0.7], "DD-r²SCAN": [-0.7, 1.5, 1.6, -0.2, 0.6, -0.7], "r²SCAN": [-0.3, 1.4, 1.6, 0.0, 0.6, -0.7]}, "relaxation_volume_Å3": {"HSE06": 3.4, "DD-r²SCAN": 3.3, "r²SCAN": 3.5}, "relaxation_volume_with_the_Fermi_level_at_the_conduction_band_Å3": {"HSE06": 20.2, "DD-r²SCAN": 24.0, "r²SCAN": 18.4}, "slopes_of_the_formation_energy": {"meV_per_%_of_biaxial_strain": {"(0 0 1)": {"HSE06": -6, "DD-r²SCAN": -6, "r²SCAN": -7}}, "meV_per_%_of_strain_under_uniaxial_stress": {"[1 0 0]": {"HSE06": 5, "DD-r²SCAN": 9, "r²SCAN": 7}, "[1 1 0]": {"HSE06": 1, "DD-r²SCAN": 1, "r²SCAN": 1}, "[0 1 0]": {"HSE06": -15, "DD-r²SCAN": -18, "r²SCAN": -16}}}}, {"charge": 0, "net_spin_μB": 1, "structure_in_HSE06": {"point_group_within_0.04_Å": "1", "in_words": "One N has 2 Si at 1.70 to 1.71 Å, and lies on a site of O, which in the perfect crystal has 2 neighbours at a mean 1.61 Å. The largest moments, in μB, are 0.76 on N.", "nearest_atoms_Å": ["N 0.00 0.00 0.00", "Si 0.50 -1.50 0.65", "Si -1.02 0.62 -1.22"]}, "Bader_charges_and_volumes_in_HSE06": "N -1.62 e and 20.2 Å³", "elastic_dipole_eV": {"HSE06": [0.6, 0.6, 0.4, -0.5, 0.2, -0.9], "DD-r²SCAN": [0.5, 1.0, 0.5, -0.6, 0.2, -1.0], "r²SCAN": [0.7, 0.9, 0.5, -0.4, 0.4, -0.9]}, "relaxation_volume_Å3": {"HSE06": 2.6, "DD-r²SCAN": 3.1, "r²SCAN": 3.0}, "slopes_of_the_formation_energy": {"meV_per_%_of_biaxial_strain": {"(0 0 1)": {"HSE06": -11, "DD-r²SCAN": -14, "r²SCAN": -14}}, "meV_per_%_of_strain_under_uniaxial_stress": {"[1 0 0]": {"HSE06": -7, "DD-r²SCAN": -6, "r²SCAN": -6}, "[1 1 0]": {"HSE06": 4, "DD-r²SCAN": 4, "r²SCAN": 4}, "[0 1 0]": {"HSE06": -13, "DD-r²SCAN": -17, "r²SCAN": -17}}}}, {"charge": -1, "net_spin_μB": 0, "structure_in_HSE06": {"point_group_within_0.1_Å": "1", "in_words": "One N has 2 Si at 1.61 Å, and lies 0.19 Å from a site of O, which in the perfect crystal has 2 neighbours at a mean 1.61 Å.", "nearest_atoms_Å": ["N 0.00 0.00 0.00", "Si -1.48 0.27 0.58", "Si 0.96 0.48 -1.20"]}, "Bader_charges_and_volumes_in_HSE06": "N -2.34 e and 23.2 Å³", "elastic_dipole_eV": {"HSE06": [2.1, -0.1, 0.2, 1.1, -1.5, -0.5], "DD-r²SCAN": [2.2, 0.4, 0.3, 1.2, -1.7, -0.4], "r²SCAN": [2.2, 0.5, 0.3, 1.0, -1.7, -0.3]}, "relaxation_volume_Å3": {"HSE06": 3.9, "DD-r²SCAN": 4.5, "r²SCAN": 4.5}, "relaxation_volume_with_the_Fermi_level_at_the_conduction_band_Å3": {"HSE06": -12.9, "DD-r²SCAN": -16.2, "r²SCAN": -10.4}, "slopes_of_the_formation_energy": {"meV_per_%_of_biaxial_strain": {"(0 0 1)": {"HSE06": -20, "DD-r²SCAN": -25, "r²SCAN": -26}}, "meV_per_%_of_strain_under_uniaxial_stress": {"[1 0 0]": {"HSE06": -17, "DD-r²SCAN": -17, "r²SCAN": -17}, "[1 1 0]": {"HSE06": -7, "DD-r²SCAN": -10, "r²SCAN": -10}, "[0 1 0]": {"HSE06": -5, "DD-r²SCAN": -5, "r²SCAN": -6}}}}], "levels": [{"transition": "(+1/0)", "above_the_valence_band_eV": {"HSE06": 1.34, "DD-r²SCAN": 3.06, "r²SCAN": 0.53}, "growth_of_its_distance_from_the_valence_band_meV_per_GPa": {"HSE06": -5, "DD-r²SCAN": -2, "r²SCAN": -3}, "growth_of_its_distance_from_the_conduction_band_meV_per_GPa": {"HSE06": 110, "DD-r²SCAN": 131, "r²SCAN": 96}}, {"transition": "(0/-1)", "above_the_valence_band_eV": {"HSE06": 3.73, "DD-r²SCAN": 5.64, "r²SCAN": 2.9}, "growth_of_its_distance_from_the_valence_band_meV_per_GPa": {"HSE06": 8, "DD-r²SCAN": 9, "r²SCAN": 9}, "growth_of_its_distance_from_the_conduction_band_meV_per_GPa": {"HSE06": 97, "DD-r²SCAN": 120, "r²SCAN": 84}}], "agreement_of_the_methods": "Each of the defect's volumes and slopes has 3 methods. Of the 16 that aren't close to zero, they agree on every sign, and their range is a median 23% of the largest size. They agree on the order of the charges' volumes.", "series_in_HSE06": {"hydrostatic_pressure": {"volume_change_%": [-1.5, 0.0, 1.5], "pressure_GPa": [0.52, 0.0, -0.45], "band_gap_eV": [7.754, 7.702, 7.649], "charge_+1": {"change_in_formation_energy_meV": [13, 0, -9], "the_same_at_the_conduction_band_meV": [64, 0, -62], "mean_distance_from_N_to_its_2_nearest_Si_Å": [1.808, 1.81, 1.812]}, "charge_0": {"change_in_formation_energy_meV": [8, 0, -7], "mean_distance_from_N_to_its_2_nearest_Si_Å": [1.705, 1.705, 1.705]}, "charge_-1": {"change_in_formation_energy_meV": [14, 0, -18], "mean_distance_from_N_to_its_2_nearest_Si_Å": [1.611, 1.611, 1.61]}, "(+1/0)_above_the_valence_band_eV": [1.338, 1.343, 1.344], "(0/-1)_above_the_valence_band_eV": [3.733, 3.727, 3.717]}, "biaxial_strain_on_(0 0 1)": {"strain_%": [-2.0, -1.0, 0.0, 1.0, 2.0], "stress_GPa": [-1.82, -0.88, 0.0, 0.78, 1.53], "volume_change_per_unit_strain": 1.85, "band_gap_eV": [7.834, 7.768, 7.702, 7.633, 7.55], "rise_of_the_valence_top_beyond_its_mean_slope_meV": [-1, -1, 0, 4, 21], "charge_+1": {"change_in_formation_energy_meV": [15, 8, 0, -6, 0], "the_same_at_the_conduction_band_meV": [146, 74, 0, -75, -152], "mean_distance_from_N_to_its_2_nearest_Si_Å": [1.805, 1.808, 1.81, 1.812, 1.815]}, "charge_0": {"change_in_formation_energy_meV": [24, 12, 0, -11, -19], "mean_distance_from_N_to_its_2_nearest_Si_Å": [1.704, 1.705, 1.705, 1.705, 1.704]}, "charge_-1": {"change_in_formation_energy_meV": [47, 23, 0, -26, -64], "mean_distance_from_N_to_its_2_nearest_Si_Å": [1.612, 1.611, 1.611, 1.61, 1.608]}, "(+1/0)_above_the_valence_band_eV": [1.352, 1.346, 1.343, 1.338, 1.323], "(0/-1)_above_the_valence_band_eV": [3.75, 3.738, 3.727, 3.712, 3.683]}, "uniaxial_stress_along_[1 0 0]_unless_another_is_named": {"strain_%": [-1.0, 0.0, 1.0], "stress_GPa": [-0.8, 0.0, 0.8], "volume_change_per_unit_strain": 0.89, "band_gap_eV": [7.733, 7.702, 7.657], "rise_of_the_valence_top_beyond_its_mean_slope_meV": [0, 0, 13], "charge_+1": {"direction": ["[1 0 0]", null, "[0 1 0]"], "change_in_formation_energy_meV": [-4, 0, -3], "the_same_at_the_conduction_band_meV": [26, 0, -48], "mean_distance_from_N_to_its_2_nearest_Si_Å": [1.81, 1.81, 1.814]}, "charge_0": {"direction": ["[1 1 0]", null, "[0 1 0]"], "change_in_formation_energy_meV": [-4, 0, -13], "mean_distance_from_N_to_its_2_nearest_Si_Å": [1.705, 1.705, 1.705]}, "charge_-1": {"direction": ["[0 1 0]", null, "[1 0 0]"], "change_in_formation_energy_meV": [6, 0, -32], "mean_distance_from_N_to_its_2_nearest_Si_Å": [1.611, 1.611, 1.61]}, "(+1/0)_above_the_valence_band_eV": [1.343, 1.343, 1.333], "(0/-1)_above_the_valence_band_eV": [3.737, 3.727, 3.709]}}, "run_times": ["HSE06 relaxation and search for lower states of the perfect supercell, in the DFT code (144 atoms): 24 s on one H200.", "HSE06 relaxation and search for lower states, in the DFT code, 3 runs (144 atoms): 22 to 26 s each on one H100.", "HSE06 relaxations and searches for lower states under strain of the perfect supercell, in the DFT code, 2 runs (144 atoms): 36 to 37 s each on one H100.", "HSE06 relaxations and searches for lower states under strain of the perfect supercell, in the DFT code, 3 runs (144 atoms): 38 to 68 s each on one H200.", "HSE06 relaxations and searches for lower states under strain, in the DFT code, 3 runs (144 atoms): 127 to 158 s each on one H100.", "DD-r²SCAN relaxation and search for lower states of the perfect supercell, in the DFT code (144 atoms): 47 s on one H200.", "DD-r²SCAN relaxation and search for lower states, in the DFT code, 3 runs (144 atoms): 33 to 46 s each on one H200.", "r²SCAN relaxation and search for lower states of the perfect supercell, in the DFT code (144 atoms): 97 s on 8 vCPUs (AMD EPYC).", "r²SCAN relaxation and search for lower states, in the DFT code, 3 runs (144 atoms): 126 to 183 s each on 8 vCPUs (AMD EPYC)."]}